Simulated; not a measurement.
{"reaction": "Rh(CH3)2F4 + Al(CH3)3 → Rh(CH3)3F3 + Al(CH3)2F", "what": "Exchange of ligands in the gas: F on Rh changes places with CH3 on the Al of Al(CH3)3.", "about": "One reaction of two uncharged molecules in the gas. The first is a precursor for atomic layer or chemical vapour deposition, a fragment of one or the product of its earlier exchanges, and the other a co-reactant, etchant, by-product or radical that it may meet. Such reactions run where doses overlap, and are only analogues of those on a surface. The reaction was listed by rule, so the same pair may react faster in another way, and its molecules may never have been made. Each is taken as a monomer, though some, such as BH3 and many of Al's, dimerise. Formulas show which atoms are joined, and no multiple bonds.", "method": {"program": "PySCF 2.15.1, in Gaussian basis sets with density fitting. Elements beyond Kr have scalar-relativistic core potentials, and lighter ones no relativity.", "search": "The learned potential OrbMol-v2 searched each molecule's shapes, conformers and spins. It sought the path from random guesses with the bonds half made, and by drawing the free molecules together, and followed each saddle down on both sides. Isomers of one complex are taken to interconvert freely.", "structures": "The lowest few forms of each molecule and the lowest path's saddles were relaxed in ωB97X-D3(BJ), in def2-TZVP with def2-SVP on C and H. So were that path's intermediates, and the reactants' complex and the deepest one where the potential binds them by over 34 kJ/mol, in one whole spin. That functional also gave the harmonic vibrations (by finite differences), the dipoles, the Mayer bond orders and the Hirshfeld charges, whose free atoms are spherical, spin-restricted Hartree–Fock ones.", "energies": "Single points on those structures in def2-TZVPD, with no counterpoise correction. ωB97M-V is the main method, and each molecule has the spin that is lowest in it. Open shells are unrestricted, and so is a singlet saddle, pair's complex or molecule with a partly filled d shell, where ωB97X-D3(BJ) finds that lower. Those states were tested for stability only in that functional, from which the others start. The d⁰ molecules of Cr, Ru and Os were tested too, unless a doubt says otherwise, but are taken as open shells only where all four functionals prefer that by 8 kJ/mol or more, since exact exchange favours it. Other singlet molecules are restricted and untested. r²SCAN has no exact exchange, and usually puts barriers too low. Spin–orbit coupling is left out, but for the levels of free O, OH and halogen atoms, which are from separate first-order PBE0 runs in our DFT code.", "CCSD(T)": "On restricted Hartree–Fock orbitals with a frozen core, in def2-TZVPP, plus MP2's change on going to def2-QZVPP. It isn't extrapolated to a complete basis. Transition metals' outer s and p shells, and the d shells of Ga to Br and In to I, are correlated in these valence bases with no counterpoise correction, which overbinds their saddles and complexes (by up to 26 kJ/mol, or 39%, in a few tests in MP2).", "thermal_terms": "Ideal gases at 1 bar, of rigid rotors with unscaled harmonic vibrations, each in one conformer. The entropy of modes under about 100 cm⁻¹ is damped by Grimme's formula. All the methods share these terms.", "rates": "Transition-state theory from the free reactants over each saddle, with Eckart's tunnelling. That is in series with their meeting, as hard spheres 5 Å across, and with the products' parting, by detailed balance with such a meeting (or for a single product, with its falling apart at kT/h). They're forward rates, in the limit of high pressure, with any complex in a steady state. An error of 10 kJ/mol changes one eightfold at 300 °C. The shared entropies' error can be tenfold too, and isn't in the spread."}, "known_errors": ["Against measurements on small molecules, ωB97M-V missed three of our five marks. Its reaction enthalpies are off by 7 kJ/mol on average (8%) in 27 cases with no transition metal, which passed, and by 20 (24%) in 14 with one, which missed. Its 16 rates of abstraction are off threefold on average, which passed. Its 12 other rates are off twentyfold, and their changes between like cases by 106%, which missed. The worst are its only two of transition metals: Ti(NMe2)4 with NH3 is ten million times too slow, for no known reason, and Fe(CO)4 with H2, which changes spin, 20,000 times too fast. Its 20 activation energies are off by 7 kJ/mol (42%), which missed. In that order CCSD(T), which lacks that Ti case, is off by 6%, 16%, elevenfold, eightfold and 21%. Four more cases have no calculated rate. Nearly all the rates are of silanes and germanes, and none is of Mo, W, Ru, Rh or Ir, nor of an exchange between centres, a silylation, an addition to an oxo or a transfer of O.", "In 47 random cases with a rate, most of them small, a separate search from other random starts gave one over ten times higher in 1 (2%), by 300,000 times, and over ten times lower in 2.", "DFT refines only the potential's lowest saddle for a stage, unless that fails. "], "molecules": {"Rh(CH3)2F4": {"spin": "doublet", "reacting_bonds": ["Rh–F 1.83 Å, order 0.78"], "charges_e": ["Rh +0.72"], "dipole_D": 1.29, "symmetry_number": 2}, "Al(CH3)3": {"spin": "singlet", "reacting_bonds": ["Al–C 1.96 Å, order 1.05"], "dipole_D": 0.01, "symmetry_number": 6}, "Rh(CH3)3F3": {"search": "This form is from a further search, which made its ligands change places. It's 43 kJ/mol under the first search's in ωB97M-V, from which the path was sought.", "spin": "doublet", "reacting_bonds": ["Rh–C 2.03 Å, order 0.90"], "charges_e": ["Rh +0.67"], "dipole_D": 3.37, "symmetry_number": 1}, "Al(CH3)2F": {"spin": "singlet", "reacting_bonds": ["Al–F 1.67 Å, order 1.06"], "charges_e": ["Al +0.65"], "dipole_D": 1.97, "symmetry_number": 2}}, "reaction_enthalpy_at_298_K_kJ_mol": {"ωB97M-V": -164.6, "PW6B95-D3(BJ)": -164.2, "PBE0-D3(BJ)": -161.0, "r²SCAN-D4": -155.4, "CCSD(T)": -181.3, "range": "25.9 kJ/mol, 16% of their mean size", "signs": "agree"}, "of_which_zero_point_kJ_mol": 4.4, "reaction_entropy_at_298_K_J_mol_K": 10.8, "ωB97M-V_reaction_free_energy_at_1_bar_kJ_mol": {"100 °C": -168.8, "200 °C": -170.2, "300 °C": -171.5, "400 °C": -172.9}, "paths": [{"whole_spin": "doublet", "tries": 176, "path": "The lowest that one search found. A lower one may exist.", "another_search": "Those tries were in two searches, of which the other gave a path that DFT didn't confirm whole.", "stages": [{"imaginary_mode_cm-1": "84i", "enthalpy_over_the_free_reactants_at_298_K_kJ_mol": {"ωB97M-V": -127.2, "PW6B95-D3(BJ)": -117.2, "PBE0-D3(BJ)": -97.6, "r²SCAN-D4": -86.1, "range": "41.1 kJ/mol, 38% of their mean size", "signs": "agree"}, "of_which_zero_point_kJ_mol": 1.2, "entropy_at_298_K_J_mol_K": -160.4, "parting": ["Rh–F 2.34 Å, order 0.17", "Al–C 2.90 Å, order 0.12"], "forming": ["Rh–C 2.66 Å, order 0.28", "Al–F 1.70 Å, order 0.84"], "charge_on_the_first_reactants_atoms_e": -0.41, "spin_on_them": 0.21, "structure_Å": "Rh 0.00 0.00 0.00; C -1.36 0.00 1.52; H -1.95 0.91 1.39; H -0.72 0.05 2.41; H -1.95 -0.91 1.41; C -0.10 1.36 -1.50; H -0.36 0.77 -2.39; H -0.86 2.09 -1.22; H 0.92 1.76 -1.49; F 1.80 -0.17 0.52; F 0.60 -1.40 -1.77; F -1.76 -0.35 -0.83; F 0.21 1.68 0.91; Al 0.07 -3.01 -1.95; C 0.17 -2.50 0.90; H 1.14 -2.73 0.46; H 0.18 -2.22 1.96; H -0.76 -2.94 0.52; C 1.51 -4.30 -1.97; H 1.65 -4.72 -2.98; H 1.28 -5.16 -1.31; H 2.47 -3.87 -1.65; C -1.81 -3.31 -2.25; H -2.14 -4.29 -1.89; H -2.40 -2.52 -1.76; H -2.04 -3.26 -3.33"}], "lowest_complexes_found": [{"what": "the products' complex", "enthalpy_over_the_free_reactants_at_298_K_kJ_mol": {"ωB97M-V": -340.1, "PW6B95-D3(BJ)": -329.8, "PBE0-D3(BJ)": -317.1, "r²SCAN-D4": -319.0, "range": "23.0 kJ/mol, 7% of their mean size", "signs": "agree"}, "entropy_at_298_K_J_mol_K": -187.7, "parting": ["Rh–F 2.21 Å, order 0.25", "Al–C 4.32 Å, order 0.00"], "forming": ["Rh–C 2.08 Å, order 0.91", "Al–F 1.79 Å, order 0.60"], "other_bonds_between_the_two": ["F–Al 1.79 Å, order 0.60"], "charge_on_the_first_reactants_atoms_e": -0.14, "spin_on_them": 1.04}, {"what": "an intermediate that of the reacting bonds has only the old Rh–F and the new Al–F, off the path that was found", "enthalpy_over_the_free_reactants_at_298_K_kJ_mol": {"ωB97M-V": -291.3, "PW6B95-D3(BJ)": -278.5, "PBE0-D3(BJ)": -259.7, "r²SCAN-D4": -244.1, "range": "47.2 kJ/mol, 18% of their mean size", "signs": "agree"}, "entropy_at_298_K_J_mol_K": -157.0, "parting": ["Rh–F 2.11 Å, order 0.37", "Al–C 2.89 Å, order 0.21"], "forming": ["Rh–C 5.01 Å, order 0.00", "Al–F 1.83 Å, order 0.56"], "other_bonds_between_the_two": ["F–Al 1.82 Å, order 0.58"], "charge_on_the_first_reactants_atoms_e": -0.11, "spin_on_them": 0.01}]}], "rates": {"caution": "Some of these results are doubtful; see the notes after them.", "°C": [100, 200, 300, 400], "log10_rate_constant_cm3_per_molecule_and_s": {"ωB97M-V": [-9.5, -9.5, -9.4, -9.4], "PW6B95-D3(BJ)": [-9.5, -9.5, -9.4, -9.4], "PBE0-D3(BJ)": [-9.5, -9.5, -9.4, -9.4], "r²SCAN-D4": [-9.5, -9.5, -9.4, -9.4], "range": [0.0, 0.0, 0.0, 0.0]}, "ωB97M-V_log10_chance_per_collision": [0.0, 0.0, 0.0, 0.0], "ωB97M-V_limited_at_300_°C_by": "the reactants' meeting, so this is only a ceiling, and the need to line up can make the real rate far lower", "ωB97M-V_tunnelling_factor_at_the_highest_saddle": [1.0, 1.0, 1.0, 1.0], "notes_on_the_results": {"caution": ["The other search's path has no rate, and may lie lower."]}}, "doubts": ["Some of these results are doubtful; see the notes after them."], "notes_on_the_results": {"doubts": ["In ωB97X-D3(BJ) Rh(CH3)3F3 has a doublet form at least 238 kJ/mol lower, in which a new C–C bond has formed, so it may not last.", "Its highest saddle lies below the free reactants in electronic energy, where transition-state theory overstates the rate. No barrier was sought on the way into the complex before it.", "At 100 °C and 1 bar a complex's free energy in ωB97M-V is 101 kJ/mol under both the free reactants' and the products'. So once collisions have cooled it the pair can be held there, and the products may come far more slowly than this rate, which counts only free reactants.", "The other search's path has no rate, and may lie lower."]}, "run_times": ["search over shapes, conformers and spins, with the learned potential OrbMol-v2, 4 runs (10 to 16 atoms): 19 to 84 s each on 4 vCPUs (AMD EPYC).", "ωB97X-D3(BJ) relaxations and vibrations, and single points in four functionals, in PySCF, 2 runs (13 to 16 atoms): 4,456 to 6,199 s each on 8 vCPUs (AMD EPYC, Intel Xeon).", "ωB97X-D3(BJ) relaxations and vibrations, and single points in four functionals, in PySCF, 2 runs (10 to 13 atoms): 127 to 320 s each on 4 vCPUs (AMD EPYC).", "search for a reaction's path, with the learned potential OrbMol-v2, 2 runs (26 atoms): 1,213 to 1,985 s each on 16 vCPUs (AMD EPYC, Intel Xeon).", "ωB97X-D3(BJ) saddle search and vibrations, and single points in four functionals, in PySCF, 3 runs (26 atoms): 5,153 to 52,229 s each on 16 vCPUs (AMD EPYC).", "ωB97X-D3(BJ) relaxation of a complex, its vibrations, and single points in four functionals, in PySCF, 5 runs (26 atoms): 5,911 to 13,016 s each on 16 vCPUs (AMD EPYC, Intel Xeon).", "CCSD(T) in a triple-zeta basis, and MP2 in that and a quadruple-zeta one, in PySCF, 2 runs (13 to 16 atoms): 11,915 to 20,584 s each on 32 vCPUs (AMD EPYC).", "CCSD(T) in a triple-zeta basis, and MP2 in that and a quadruple-zeta one, in PySCF, 2 runs (10 to 13 atoms): 176 to 398 s each on 8 vCPUs (AMD EPYC).", "search for forms with the ligands in other places, with the learned potential OrbMol-v2 (16 atoms): 38 s on 4 vCPUs (AMD EPYC).", "ωB97X-D3(BJ) relaxations and vibrations, and single points in four functionals, in PySCF (16 atoms): 903 s on 16 vCPUs (AMD EPYC)."]}